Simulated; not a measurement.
{"series": "Wet etching by F⁻, with 3 further water molecules: SiF₃ bound to another Si through O", "what_changes": "the group that leaves", "about": "These values are gathered from the members' own records, and the series may have further members that aren't given here. A pair of members is compared in the methods that have both. The methods disagree on it if two put it in opposite orders, each by more than any stated margin, and it's otherwise too close to tell if one is within that margin. Signs are counted likewise. A percentage is null where the mean size is within the margin. Agreement between methods doesn't show that they're right.", "quantities": [{"quantity": "the free-energy barrier at 25 °C, in kJ/mol, as the largest rise from the separate reactants, their complex or an intermediate", "methods_and_checks": ["Each cluster is a free molecule, whose name gives the bond that breaks after a dash, or as atoms 1 and 2 of its SMILES, and one step's rate isn't a film's etch rate. The functionals' values are def2-TZVPD single points by PySCF 2.15.1, in SMD water unless another continuum is named, on B3LYP-D4's structures, which a learned potential proposed, and with B3LYP-D4's vibrations. Any CCSD(T) is Psi4 1.11's DLPNO, with MP2's correction to the basis limit and ωB97M-V's solvation. The separate reactants are the cluster alone, and the etchant with its waters, each at 1 mol/L but for water, which is pure. Every method's barrier is along the path whose top is the lowest found by ωB97M-V, though it may start from a minimum beside that path, and every method's highest free energy is on that same path, which needn't be the lowest by the other methods. These calculations missed their check against measurements. ωB97M-V's barriers are 13 kJ/mol (17%) off on average for molecules in water, and order 49 of 53 clearly different pairs rightly, but its differences are about as far off as the measured ones are large. Against films' etch rates it's 27 kJ/mol (30%) off for Si, Ge and their compounds, and 44 (54%) too low for metals' oxides. It orders only 24 of 35 clear pairs of films rightly, and wrongly makes nitride faster than silica in dilute HF, and Ge slower than Si in H₂O₂."], "members": [{"member": "SiF₃–OSiH₃", "note": "Associative.", "ωB97M-V": 39.6, "PBE0-D3(BJ)": 36.9, "r²SCAN-D4": 26.5, "LC-ωPBE-D3(BJ)": 34.5, "CCSD(T)": 56.2, "ωB97M-V in C-PCM": 42.7}, {"member": "SiF₃–OSi(CH₃)₃", "note": "Associative.", "ωB97M-V": 47.4, "PBE0-D3(BJ)": 46.0, "r²SCAN-D4": 32.9, "LC-ωPBE-D3(BJ)": 43.8, "ωB97M-V in C-PCM": 48.0}, {"member": "SiF₃–OSi(NH₂)₃", "note": "Associative.", "ωB97M-V": 50.1, "PBE0-D3(BJ)": 45.0, "r²SCAN-D4": 44.3, "LC-ωPBE-D3(BJ)": 51.6, "ωB97M-V in C-PCM": 53.9}, {"member": "SiF₃–OSi(OH)₃", "note": "Associative.", "ωB97M-V": 42.2, "PBE0-D3(BJ)": 42.9, "r²SCAN-D4": 31.6, "LC-ωPBE-D3(BJ)": 37.9, "CCSD(T)": 57.0, "ωB97M-V in C-PCM": 49.3}, {"member": "SiF₃–OSi(OSiH₃)₃", "note": "Associative.", "ωB97M-V": 40.1, "PBE0-D3(BJ)": 39.5, "r²SCAN-D4": 32.0, "LC-ωPBE-D3(BJ)": 41.6, "ωB97M-V in C-PCM": 43.1}, {"member": "SiF₃–OSi(OH)₂F", "note": "Associative.", "ωB97M-V": 45.8, "PBE0-D3(BJ)": 49.1, "r²SCAN-D4": 37.4, "LC-ωPBE-D3(BJ)": 43.5, "ωB97M-V in C-PCM": 50.9}, {"member": "SiF₃–OSi(OH)F₂", "note": "Associative. Its record lists a doubt.", "ωB97M-V": 38.9, "PBE0-D3(BJ)": 48.3, "r²SCAN-D4": 41.2, "LC-ωPBE-D3(BJ)": 44.6, "ωB97M-V in C-PCM": 44.4}, {"member": "SiF₃–OSiF₃", "note": "Associative.", "ωB97M-V": 41.1, "PBE0-D3(BJ)": 37.1, "r²SCAN-D4": 34.1, "LC-ωPBE-D3(BJ)": 40.4, "ωB97M-V in C-PCM": 41.3}], "agreement": {"margin": 4.0, "all methods": {"on_each_member's_sign": {"agree": 8, "disagree": 0}, "on_each_pair's_order": {"agree": 5, "disagree": 3, "too_close_to_tell": 20}}, "PBE0-D3(BJ) against ωB97M-V": {"on_each_member's_sign": {"agree": 8, "disagree": 0}, "on_each_pair's_order": {"agree": 9, "disagree": 1, "too_close_to_tell": 18}, "mean_difference": -0.05, "mean_absolute_difference_as_percent_of_the_mean_size": 7.9, "mean_absolute_difference_in_changes_between_members_as_percent_of_their_mean_size": 109.9}, "r²SCAN-D4 against ωB97M-V": {"on_each_member's_sign": {"agree": 8, "disagree": 0}, "on_each_pair's_order": {"agree": 8, "disagree": 1, "too_close_to_tell": 19}, "mean_difference": -8.15, "mean_absolute_difference_as_percent_of_the_mean_size": 20.2, "mean_absolute_difference_in_changes_between_members_as_percent_of_their_mean_size": 121.8}, "LC-ωPBE-D3(BJ) against ωB97M-V": {"on_each_member's_sign": {"agree": 8, "disagree": 0}, "on_each_pair's_order": {"agree": 9, "disagree": 0, "too_close_to_tell": 19}, "mean_difference": -0.913, "mean_absolute_difference_as_percent_of_the_mean_size": 7.2, "mean_absolute_difference_in_changes_between_members_as_percent_of_their_mean_size": 89.6}, "ωB97M-V in C-PCM against ωB97M-V": {"on_each_member's_sign": {"agree": 8, "disagree": 0}, "on_each_pair's_order": {"agree": 12, "disagree": 0, "too_close_to_tell": 16}, "mean_difference": 3.55, "mean_absolute_difference_as_percent_of_the_mean_size": 8.2, "mean_absolute_difference_in_changes_between_members_as_percent_of_their_mean_size": 58.8}, "CCSD(T) against ωB97M-V": {"on_each_member's_sign": {"agree": 2, "disagree": 0}, "on_each_pair's_order": {"agree": 0, "disagree": 0, "too_close_to_tell": 1}, "mean_difference": 15.7, "mean_absolute_difference_as_percent_of_the_mean_size": 38.4, "mean_absolute_difference_in_changes_between_members_as_percent_of_their_mean_size": null}}}, {"quantity": "the path's highest free energy above the separate reactants at 25 °C, in kJ/mol", "methods_and_checks": ["Each cluster is a free molecule, whose name gives the bond that breaks after a dash, or as atoms 1 and 2 of its SMILES, and one step's rate isn't a film's etch rate. The functionals' values are def2-TZVPD single points by PySCF 2.15.1, in SMD water unless another continuum is named, on B3LYP-D4's structures, which a learned potential proposed, and with B3LYP-D4's vibrations. Any CCSD(T) is Psi4 1.11's DLPNO, with MP2's correction to the basis limit and ωB97M-V's solvation. The separate reactants are the cluster alone, and the etchant with its waters, each at 1 mol/L but for water, which is pure. Every method's barrier is along the path whose top is the lowest found by ωB97M-V, though it may start from a minimum beside that path, and every method's highest free energy is on that same path, which needn't be the lowest by the other methods. These calculations missed their check against measurements. ωB97M-V's barriers are 13 kJ/mol (17%) off on average for molecules in water, and order 49 of 53 clearly different pairs rightly, but its differences are about as far off as the measured ones are large. Against films' etch rates it's 27 kJ/mol (30%) off for Si, Ge and their compounds, and 44 (54%) too low for metals' oxides. It orders only 24 of 35 clear pairs of films rightly, and wrongly makes nitride faster than silica in dilute HF, and Ge slower than Si in H₂O₂."], "members": [{"member": "SiF₃–OSiH₃", "ωB97M-V": 27.0, "PBE0-D3(BJ)": 30.9, "r²SCAN-D4": 24.1, "LC-ωPBE-D3(BJ)": 31.2, "CCSD(T)": 30.1, "ωB97M-V in C-PCM": 32.9}, {"member": "SiF₃–OSi(CH₃)₃", "ωB97M-V": 34.8, "PBE0-D3(BJ)": 38.1, "r²SCAN-D4": 31.4, "LC-ωPBE-D3(BJ)": 37.0, "ωB97M-V in C-PCM": 43.9}, {"member": "SiF₃–OSi(NH₂)₃", "ωB97M-V": 37.6, "PBE0-D3(BJ)": 34.8, "r²SCAN-D4": 30.2, "LC-ωPBE-D3(BJ)": 41.6, "ωB97M-V in C-PCM": 42.4}, {"member": "SiF₃–OSi(OH)₃", "ωB97M-V": 9.0, "PBE0-D3(BJ)": 4.9, "r²SCAN-D4": -1.7, "LC-ωPBE-D3(BJ)": 11.7, "CCSD(T)": 20.3, "ωB97M-V in C-PCM": 6.2}, {"member": "SiF₃–OSi(OSiH₃)₃", "ωB97M-V": 28.9, "PBE0-D3(BJ)": 39.5, "r²SCAN-D4": 25.7, "LC-ωPBE-D3(BJ)": 41.6, "ωB97M-V in C-PCM": 33.6}, {"member": "SiF₃–OSi(OH)₂F", "ωB97M-V": 7.8, "PBE0-D3(BJ)": 4.9, "r²SCAN-D4": -3.5, "LC-ωPBE-D3(BJ)": 14.7, "ωB97M-V in C-PCM": 3.6}, {"member": "SiF₃–OSi(OH)F₂", "ωB97M-V": 12.3, "PBE0-D3(BJ)": 9.9, "r²SCAN-D4": 4.5, "LC-ωPBE-D3(BJ)": 16.8, "ωB97M-V in C-PCM": 5.7}, {"member": "SiF₃–OSiF₃", "ωB97M-V": 32.5, "PBE0-D3(BJ)": 34.7, "r²SCAN-D4": 29.1, "LC-ωPBE-D3(BJ)": 35.1, "ωB97M-V in C-PCM": 38.5}], "agreement": {"margin": 4.0, "all methods": {"on_each_member's_sign": {"agree": 6, "disagree": 0, "too_close_to_tell": 2}, "on_each_pair's_order": {"agree": 16, "disagree": 3, "too_close_to_tell": 9}}, "PBE0-D3(BJ) against ωB97M-V": {"on_each_member's_sign": {"agree": 8, "disagree": 0}, "on_each_pair's_order": {"agree": 17, "disagree": 1, "too_close_to_tell": 10}, "mean_difference": 0.975, "mean_absolute_difference_as_percent_of_the_mean_size": 17.0, "mean_absolute_difference_in_changes_between_members_as_percent_of_their_mean_size": 39.9}, "r²SCAN-D4 against ωB97M-V": {"on_each_member's_sign": {"agree": 6, "disagree": 0, "too_close_to_tell": 2}, "on_each_pair's_order": {"agree": 21, "disagree": 0, "too_close_to_tell": 7}, "mean_difference": -6.26, "mean_absolute_difference_as_percent_of_the_mean_size": 26.4, "mean_absolute_difference_in_changes_between_members_as_percent_of_their_mean_size": 28.4}, "LC-ωPBE-D3(BJ) against ωB97M-V": {"on_each_member's_sign": {"agree": 8, "disagree": 0}, "on_each_pair's_order": {"agree": 18, "disagree": 1, "too_close_to_tell": 9}, "mean_difference": 4.98, "mean_absolute_difference_as_percent_of_the_mean_size": 21.0, "mean_absolute_difference_in_changes_between_members_as_percent_of_their_mean_size": 25.1}, "ωB97M-V in C-PCM against ωB97M-V": {"on_each_member's_sign": {"agree": 7, "disagree": 0, "too_close_to_tell": 1}, "on_each_pair's_order": {"agree": 20, "disagree": 0, "too_close_to_tell": 8}, "mean_difference": 2.11, "mean_absolute_difference_as_percent_of_the_mean_size": 23.2, "mean_absolute_difference_in_changes_between_members_as_percent_of_their_mean_size": 46.8}, "CCSD(T) against ωB97M-V": {"on_each_member's_sign": {"agree": 2, "disagree": 0}, "on_each_pair's_order": {"agree": 1, "disagree": 0}, "mean_difference": 7.2, "mean_absolute_difference_as_percent_of_the_mean_size": 40.0, "mean_absolute_difference_in_changes_between_members_as_percent_of_their_mean_size": 45.6}}}]}